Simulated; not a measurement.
{"reaction": "MoO2Br2 + HBr → MoO(OH)Br3", "what": "Addition in the gas: the H–Br bond of HBr adds across Mo=O, with Br going to Mo.", "about": "One reaction of two uncharged molecules in the gas. The first is a precursor for atomic layer or chemical vapour deposition, a fragment of one or the product of its earlier exchanges, and the other a co-reactant, etchant, by-product or radical that it may meet. Such reactions run where doses overlap, and are only analogues of those on a surface. The reaction was listed by rule, so the same pair may react faster in another way, and its molecules may never have been made. Each is taken as a monomer, though some, such as BH3 and many of Al's, dimerise. Formulas show which atoms are joined, and no multiple bonds.", "method": {"program": "PySCF 2.15.1, in Gaussian basis sets with density fitting. Elements beyond Kr have scalar-relativistic core potentials, and lighter ones no relativity.", "search": "The learned potential OrbMol-v2 searched each molecule's shapes, conformers and spins. It sought the path from random guesses with the bonds half made, and by drawing the free molecules together, and followed each saddle down on both sides. Isomers of one complex are taken to interconvert freely.", "structures": "The lowest few forms of each molecule and the lowest path's saddles were relaxed in ωB97X-D3(BJ), in def2-TZVP with def2-SVP on C and H. So were that path's intermediates, and the reactants' complex and the deepest one where the potential binds them by over 34 kJ/mol, in one whole spin. That functional also gave the harmonic vibrations (by finite differences), the dipoles, the Mayer bond orders and the Hirshfeld charges, whose free atoms are spherical, spin-restricted Hartree–Fock ones.", "energies": "Single points on those structures in def2-TZVPD, with no counterpoise correction. ωB97M-V is the main method, and each molecule has the spin that is lowest in it. Open shells are unrestricted, and so is a singlet saddle, pair's complex or molecule with a partly filled d shell, where ωB97X-D3(BJ) finds that lower. Those states were tested for stability only in that functional, from which the others start. The d⁰ molecules of Cr, Ru and Os were tested too, unless a doubt says otherwise, but are taken as open shells only where all four functionals prefer that by 8 kJ/mol or more, since exact exchange favours it. Other singlet molecules are restricted and untested. r²SCAN has no exact exchange, and usually puts barriers too low. Spin–orbit coupling is left out, but for the levels of free O, OH and halogen atoms, which are from separate first-order PBE0 runs in our DFT code.", "CCSD(T)": "On restricted Hartree–Fock orbitals with a frozen core, in def2-TZVPP, plus MP2's change on going to def2-QZVPP. It isn't extrapolated to a complete basis. Transition metals' outer s and p shells, and the d shells of Ga to Br and In to I, are correlated in these valence bases with no counterpoise correction, which overbinds their saddles and complexes (by up to 26 kJ/mol, or 39%, in a few tests in MP2).", "thermal_terms": "Ideal gases at 1 bar, of rigid rotors with unscaled harmonic vibrations, each in one conformer. The entropy of modes under about 100 cm⁻¹ is damped by Grimme's formula. All the methods share these terms.", "rates": "Transition-state theory from the free reactants over each saddle, with Eckart's tunnelling. That is in series with their meeting, as hard spheres 5 Å across, and with the products' parting, by detailed balance with such a meeting (or for a single product, with its falling apart at kT/h). They're forward rates, in the limit of high pressure, with any complex in a steady state. An error of 10 kJ/mol changes one eightfold at 300 °C. The shared entropies' error can be tenfold too, and isn't in the spread."}, "known_errors": ["Against measurements on small molecules, ωB97M-V missed three of our five marks. Its reaction enthalpies are off by 7 kJ/mol on average (8%) in 27 cases with no transition metal, which passed, and by 20 (24%) in 14 with one, which missed. Its 16 rates of abstraction are off threefold on average, which passed. Its 12 other rates are off twentyfold, and their changes between like cases by 106%, which missed. The worst are its only two of transition metals: Ti(NMe2)4 with NH3 is ten million times too slow, for no known reason, and Fe(CO)4 with H2, which changes spin, 20,000 times too fast. Its 20 activation energies are off by 7 kJ/mol (42%), which missed. In that order CCSD(T), which lacks that Ti case, is off by 6%, 16%, elevenfold, eightfold and 21%. Four more cases have no calculated rate. Nearly all the rates are of silanes and germanes, and none is of Mo, W, Ru, Rh or Ir, nor of an exchange between centres, a silylation, an addition to an oxo or a transfer of O.", "In 47 random cases with a rate, most of them small, a separate search from other random starts gave one over ten times higher in 1 (2%), by 300,000 times, and over ten times lower in 2.", "DFT refines only the potential's lowest saddle for a stage, unless that fails. "], "molecules": {"MoO2Br2": {"spin": "singlet", "charges_e": ["Mo +0.83"], "dipole_D": 1.25, "symmetry_number": 2}, "HBr": {"spin": "singlet", "reacting_bonds": ["H–Br 1.42 Å, order 0.99"], "dipole_D": 0.95, "symmetry_number": 1}, "MoO(OH)Br3": {"spin": "singlet", "reacting_bonds": ["Mo–Br 2.50 Å, order 0.96", "H–O 0.97 Å, order 0.93"], "charges_e": ["Mo +0.80"], "dipole_D": 2.07, "symmetry_number": 1}}, "the_parted_bond_in_the_product": "H–Br 2.76 Å, order 0.00", "reaction_enthalpy_at_298_K_kJ_mol": {"ωB97M-V": 8.8, "PW6B95-D3(BJ)": -0.7, "PBE0-D3(BJ)": -3.4, "r²SCAN-D4": -2.4, "CCSD(T)": 17.9, "range": "21.3 kJ/mol, of values near zero", "signs": "differ"}, "of_which_zero_point_kJ_mol": 13.1, "reaction_entropy_at_298_K_J_mol_K": -134.4, "ωB97M-V_reaction_free_energy_at_1_bar_kJ_mol": {"100 °C": 59.3, "200 °C": 73.1, "300 °C": 86.8, "400 °C": 100.4}, "paths": [{"whole_spin": "singlet", "tries": 192, "path": "The lowest found. A lower one may exist.", "stages": [{"saddle_between": "the reactants' complex and the product, by descents in DFT", "imaginary_mode_cm-1": "987i", "enthalpy_over_the_free_reactants_at_298_K_kJ_mol": {"ωB97M-V": 60.0, "PW6B95-D3(BJ)": 51.8, "PBE0-D3(BJ)": 43.3, "r²SCAN-D4": 39.2, "CCSD(T)": 61.0, "range": "21.8 kJ/mol, 43% of their mean size", "signs": "agree"}, "of_which_zero_point_kJ_mol": -0.1, "entropy_at_298_K_J_mol_K": -148.0, "parting": ["H–Br 1.73 Å, order 0.46"], "forming": ["Mo–Br 2.94 Å, order 0.51", "H–O 1.19 Å, order 0.46"], "charge_on_the_first_reactants_atoms_e": 0.16, "structure_Å": "Mo 0.00 0.00 0.00; Br -1.73 1.32 0.92; Br -0.66 -1.88 -1.28; O 1.41 0.86 -0.56; O 0.55 -0.75 1.35; Br -0.56 1.50 -2.46; H 0.88 1.34 -1.51"}]}], "rates": {"°C": [100, 200, 300, 400], "log10_rate_constant_cm3_per_molecule_and_s": {"ωB97M-V": [-22.3, -20.5, -19.3, -18.4], "PW6B95-D3(BJ)": [-21.2, -19.6, -18.6, -17.8], "PBE0-D3(BJ)": [-20.0, -18.7, -17.8, -17.1], "r²SCAN-D4": [-19.4, -18.2, -17.4, -16.8], "CCSD(T)": [-22.4, -20.6, -19.4, -18.5], "range": [3.0, 2.4, 2.0, 1.7]}, "ωB97M-V_log10_chance_per_collision": [-12.7, -11.0, -9.8, -9.0], "ωB97M-V_limited_at_300_°C_by": "a saddle", "ωB97M-V_tunnelling_factor_at_the_highest_saddle": [2.0, 1.5, 1.3, 1.2]}, "doubts": ["A single product has to lose its energy in collisions, so at a reactor's low pressure the rate can be far lower, or the product may fall apart in another way.", "Some of these results are doubtful; see the notes after them."], "notes_on_the_results": {"doubts": ["On the potential the singlet saddle's descent towards the products stops in a strained form, about 38 kJ/mol over them. The way between the two wasn't sought, so the barrier may be higher."]}, "run_times": ["search over shapes, conformers and spins, with the learned potential OrbMol-v2, 3 runs (2 to 7 atoms): 14 to 19 s each on 4 vCPUs (AMD EPYC, Intel Xeon).", "ωB97X-D3(BJ) relaxations and vibrations, and single points in four functionals, in PySCF, 2 runs (5 to 7 atoms): 280 to 733 s each on 8 vCPUs (AMD EPYC).", "ωB97X-D3(BJ) relaxations and vibrations, and single points in four functionals, in PySCF (2 atoms): 10 s on 4 vCPUs (AMD EPYC).", "search for a reaction's path, with the learned potential OrbMol-v2, 2 runs (7 atoms): 126 to 227 s each on 16 vCPUs (AMD EPYC).", "ωB97X-D3(BJ) saddle search and vibrations, and single points in four functionals, in PySCF (7 atoms): 2,016 s on 8 vCPUs (AMD EPYC).", "CCSD(T) in a triple-zeta basis, and MP2 in that and a quadruple-zeta one, in PySCF, 2 runs (7 atoms): 1,394 to 2,217 s each on 16 vCPUs (AMD EPYC).", "CCSD(T) in a triple-zeta basis, and MP2 in that and a quadruple-zeta one, in PySCF (5 atoms): 796 s on 8 vCPUs (AMD EPYC).", "CCSD(T) in a triple-zeta basis, and MP2 in that and a quadruple-zeta one, in PySCF (2 atoms): 6 s on 4 vCPUs (AMD EPYC)."]}